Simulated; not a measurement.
{"formula": "Fr2ICl", "space_group": "R-3m", "property": "effective masses", "method": {"name": "r²SCAN+rVV10 without spin–orbit coupling or phonons, as the bare bands' conductivity masses, averaged over each edge's carriers at 300 K", "program": "The DFT code and BoltzTraP2 26.3.1"}, "notes": ["A carrier's mass is the harmonic mean over directions.", "The distance to the next band is the least at one k-point, among the states within 0.1 eV of the edge.", "Spin–orbit coupling on its heavy atoms can change the masses markedly.", "Spin–orbit coupling splits a degenerate valence top, and can make the holes' density-of-states mass lighter.", "The remaining notes are on the crystal's structure and ground state.", "Nearly all the compounds of Fr from which the hull is built are copies of like elements' compounds, so a missing competing phase is likelier than usual.", "The gap of a halide in r²SCAN+rVV10 is typically 25 to 35% too narrow, by our tests.", "With spin–orbit coupling a gap in r²SCAN+rVV10 is usually too narrow, so it needn't be nearer the real one than the gap without."], "caution": "Some of these results are doubtful; see the notes after them.", "structure": {"cell": {"a": 5.25, "c": 25.731}, "sites": [["Fr", "6c", 0, 0, 0.2396], ["I", "3a", 0, 0, 0], ["Cl", "3b", 0, 0, 0.5]], "relaxed_in": "r²SCAN+rVV10", "starting_structure": "a guess, made by putting other elements into another crystal's structure, with its cell estimated from like compounds, by learned potentials and a fit to DFT's volumes"}, "values": {"electron_mass_mₑ": 0.34, "electron_masses_by_direction_mₑ": {"in the ab plane": 0.35, "along c": 0.33}, "electron_density_of_states_mass_mₑ": 0.33, "effective_density_of_conduction_states_at_300_K_per_cm3": 4.9e+18, "conduction_bottom_at": "Γ", "distance_to_the_next_conduction_band_eV": 1.94, "hole_mass_mₑ": 6.6, "hole_masses_by_direction_mₑ": {"in the ab plane": 4.8, "along c": 27}, "hole_density_of_states_mass_mₑ": 11, "effective_density_of_valence_states_at_300_K_per_cm3": 8.7e+20, "valence_top_at": "Γ", "distance_to_the_next_valence_band_eV": 0.0}, "ground_state": {"method": "r²SCAN+rVV10", "program": "dft", "energy_above_hull_meV_per_atom": 60, "magnetic_order": "none"}, "notes_on_the_results": {"notes": ["Two bands meet at the valence top, to within 5 meV."], "on_the_method": {"known_error": "We have no test on bands as narrow as its holes', whose masses depend strongly on the functional, and whose real carriers often hop as small polarons, while in our tests the electrons' masses of 12 semiconductors were 8% off HSE06's."}}, "run_times": {"this_property": ["r²SCAN+rVV10 single point with band energies, 4 runs (4 atoms, 49 k-points): from 20 s (bands at 35 k-points) to 51 s (bands at 176 k-points) on 4 vCPUs (Intel Xeon), summing to 2.0 min.", "r²SCAN+rVV10 single point with band energies, 2 runs (4 atoms, 49 k-points, bands at 320 k-points): 21 to 22 s each on 16 vCPUs (Intel Xeon).", "BoltzTraP2, band interpolation and Boltzmann transport (4 atoms, 4 bands, 323 irreducible k-points): 17 s on 4 vCPUs (AMD EPYC).", "Together these used 21 vCPU-minutes."]}}